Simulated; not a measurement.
{"material": "P6₃/mmc La(0001) on P6₃/mmc Sc₂O₂S(0001)", "family": "metals on semiconductors and insulators", "design": {"substrate": "Sc2O2S", "film": "La", "fit": 1}, "method": "One abrupt interface between two stoichiometric slabs in vacuum, at 0 K, with the film strained to the substrate. Each crystal was relaxed beforehand in r²SCAN+rVV10 in VASP. The learned potential PET-MAD ranked its faces and endings, and with D3 chose the arrangement, and but for a ferromagnet set the film's thinning and inner displacements and each slab's far face, which DFT holds as they are. r²SCAN+rVV10 in our DFT code (PAW, 480 eV, dipole correction) relaxed up to 6 Å on each side of the interface, and the same atoms of each slab alone, for up to three pairs of endings. The values are those of the pair with the highest work of separation less what its two cuts cost in the potential. Band edges are those of the unstrained bulk crystals in HSE06, plus any spin–orbit shift from r²SCAN in VASP, lined up by the atoms' potentials in each slab's middle, and followed to the interface along any field there.", "check_against_measurements": {"summary": "The barriers were compared with published measurements on 249 pairs, whatever face was measured and with a pair's two barriers related by its measured gap, and were 0.45 eV off for electrons and 0.53 for holes (root mean square), with the largest misses on wide gaps. Their differences between two substrates under one metal beat predicting none, though for electrons only narrowly without the gaps of over 5 eV, but those between two metals on one substrate didn't: they were 0.44 eV off against 0.38, though 70% of those measured at 0.2 eV or more had the right sign. The works were compared with those of 62 pairs, mostly from liquid drops on ceramics or glass and then raised by 28% (the median by which the solid metals' calculated surface energies exceed their liquids' measured surface tensions), and were 0.76 J/m² too high on average, most of all on nitrides, SiC and diamond, and their differences were worse than predicting none (1.04 against 0.54 J/m²). The dipole is unchecked. Where two metals' barriers were calculated to differ by 0.65 eV or more, the measured difference was typically a third of that, so a ranking of metals is the calculation's, and may not hold in real contacts. The 25 electron barriers that were calculated at 0.6 eV or less, with 1.5 eV or more for holes, were 0.5 eV too low on average. About a fifth of the library was added after this comparison: most of its magnets, ordered alloys and semimetals, every crystal of over 24 atoms, and those with Pr, Nd or a noble gas. Eleven electron barriers with those metals, seven of them Cr's, were then 0.77 eV off, or 0.43 without Cr on BN, which was 2.2 eV too low. Three more were stopped unfinished.", "properties": {"electron barrier": {"bar": "missed, with an error in a change of substrate of 0.63 eV, against a bar of 0.40 and 1.31 for predicting no change", "least_change_taken_as_resolved": "0.65 eV"}, "hole barrier": {"bar": "missed, with an error in a change of substrate of 0.80 eV, against a bar of 0.40 and 1.71 for predicting no change", "least_change_taken_as_resolved": "0.8 eV"}}, "failed": {"a barrier's change between two metals on one substrate": "an error of 0.44 eV, against a bar of 0.40 and 0.38 for predicting no change", "work of separation": "an error in a change of 1.04 J/m², against a bar of 0.45 and 0.54 for predicting no change"}}, "known_limit": "Against measurements of liquid metals on crystals with a gap, this method's works of separation did worse than predicting no change. They are those of ideal, clean faces, and can be many times the measured ones, above all on diamond, SiC and nitrides.", "warnings": ["Nothing tests whether the two crystals would react, or whether this interface could be grown. Other faces, endings or oxygen contents can give very different values."], "caution": "Some of these results are doubtful; see the notes after them.", "substrate": {"formula": "Sc2O2S", "space_group": "P6_3/mmc", "lattice_lengths_A": [3.527, 3.527, 12.538], "face": "(0001)", "cells_in_the_ending": 1, "outer_planes_before_relaxing": "O, Sc at 0.5 Å, S at 2.3 Å", "hse06_gap_eV": 3.24, "spin_orbit_coupling_included": false, "bare_ionisation_energy_eV": 5.94, "bare_electron_affinity_eV": 2.7}, "film": {"formula": "La", "space_group": "P6_3/mmc", "lattice_lengths_A": [3.75, 3.75, 11.956], "face": "(0001)", "cells_in_the_ending": 1, "outer_planes_before_relaxing": "La, La at 3.0 Å", "bare_work_function_eV": 3.46}, "fit": "12 cells of La(0001) on 13 of Sc₂O₂S(0001), with [1-100] along [7-5-20], in 140.1 Å² and 243 atoms; the film is strained by −2.1% and −2.1% in the plane and +3.0% along its normal", "values": {"electron_barrier_eV": 0.39, "hole_barrier_eV": 2.86, "work_of_separation_J_per_m2": 1.05, "shortest_distance_across_A": 2.44, "interface_dipole_eV": 0.38}, "standard_errors": {"electron_barrier_eV": 0.2, "hole_barrier_eV": 0.2}, "definitions": {"electron_barrier_eV": "The substrate's conduction edge less the Fermi level.", "hole_barrier_eV": "The Fermi level less the substrate's valence edge.", "work_of_separation_J_per_m2": "The energy to part the interface into two relaxed slabs, with the film still strained.", "shortest_distance_across_A": "The shortest distance between an atom of the substrate and one of the film.", "interface_dipole_eV": "How far joining raises the film's levels against the substrate's, from where a common vacuum level puts them.", "standard_errors": "Rough allowances for tied endings, a field in a slab or charge in r²SCAN's bands. They aren't statistical, and leave out the method's own error."}, "search": ["the learned potential PET-MAD, with D3's dispersion, relaxed 32 placings, and has a work of separation of 1.42 J/m² for this one", "Sc₂O₂S ends, before relaxing and in one cell of its face, in O, Sc at 0.5 Å, S at 2.3 Å", "La ends, before relaxing and in one cell of its face, in La, La at 3.0 Å"], "other_endings": [], "bonding": "shortest distance across 2.44 Å (La–O, the film's atom first); contacts within 1.17 times their covalent radii and 0.7 Å of both atoms' shortest: La–O 14.3 per nm² at 2.44–3.15 Å, La–Sc 2.9 per nm² at 3.18–3.26 Å", "structure": {"cell_A": [[-3.527, 12.219, 0.0], [-8.818, -9.164, 0.0], [0.0, 0.0, 43.2]], "symbols": "O Sc S Sc O O Sc S Sc O O Sc S Sc O O Sc S Sc O O Sc S Sc O O Sc S Sc O O Sc S Sc O O Sc S Sc O O Sc S Sc O O Sc S Sc O O Sc S Sc O O Sc S Sc O O Sc S Sc O O Sc S Sc O O Sc S Sc O O Sc S Sc O O Sc S Sc O O Sc S Sc O O Sc S Sc O O Sc S Sc O O Sc S Sc O O Sc S Sc O O Sc S Sc O O Sc S Sc O O Sc S Sc O O Sc S Sc O O Sc S Sc O O Sc S Sc O O Sc S Sc O O Sc S Sc O O Sc S Sc O O Sc S Sc O O Sc S Sc O O Sc S Sc O O Sc S Sc O O Sc S Sc O O Sc S Sc O O Sc S Sc O O Sc S Sc O La La La La La La La La La La La La La La La La La La La La La La La La La La La La La La La La La La La La La La La La La La La La La La La La", "substrate_atoms": 195, "positions_from_the_learned_potential_A": [[-7.06, -4.07, 7.41], [-5.3, -5.09, 7.99], [-7.06, -6.11, 9.77], [-5.29, -5.09, 11.56], [-7.06, -4.07, 12.08], [-5.29, -5.09, 13.71], [-7.05, -4.07, 14.23], [-7.05, -6.11, 16.02], [-7.05, -4.07, 17.82], [-5.29, -5.09, 18.34], [-7.06, -4.07, 20.01], [-5.3, -5.08, 20.45], [-7.06, -6.11, 22.32], [-5.33, -5.02, 24.04], [-7.11, -4.02, 24.66], [-8.82, -1.02, 7.41], [-7.06, -2.04, 7.99], [-8.82, -3.06, 9.77], [-7.06, -2.04, 11.56], [-8.82, -1.02, 12.08], [-7.05, -2.04, 13.71], [-8.82, -1.02, 14.23], [-8.82, -3.05, 16.02], [-8.82, -1.02, 17.82], [-7.05, -2.04, 18.34], [-8.82, -1.02, 20.0], [-7.06, -2.04, 20.43], [-8.85, -3.07, 22.3], [-7.09, -2.05, 23.94], [-8.76, -1.03, 24.78], [-10.58, 2.04, 7.41], [-8.82, 1.02, 7.99], [-10.59, -0.0, 9.77], [-8.82, 1.02, 11.56], [-10.59, 2.04, 12.08], [-8.82, 1.02, 13.71], [-10.58, 2.04, 14.23], [-10.58, 0.0, 16.02], [-10.58, 2.04, 17.82], [-8.82, 1.02, 18.34], [-10.58, 2.03, 20.01], [-8.82, 1.02, 20.44], [-10.57, -0.04, 22.34], [-8.78, 0.99, 24.03], [-10.49, 2.03, 24.71], [-5.29, -1.02, 7.41], [-3.53, -2.04, 7.99], [-5.3, -3.06, 9.77], [-3.53, -2.04, 11.56], [-5.3, -1.02, 12.08], [-3.53, -2.04, 13.71], [-5.29, -1.02, 14.23], [-5.29, -3.05, 16.02], [-5.29, -1.02, 17.82], [-3.53, -2.04, 18.34], [-5.29, -1.01, 20.0], [-3.53, -2.03, 20.44], [-5.29, -3.02, 22.3], [-3.53, -1.96, 24.05], [-5.27, -0.92, 24.77], [-7.06, 2.04, 7.41], [-5.3, 1.02, 7.99], [-7.06, -0.0, 9.77], [-5.29, 1.02, 11.56], [-7.06, 2.04, 12.08], [-5.29, 1.02, 13.71], [-7.05, 2.04, 14.23], [-7.05, 0.0, 16.02], [-7.05, 2.04, 17.82], [-5.29, 1.02, 18.34], [-7.06, 2.04, 20.0], [-5.29, 1.02, 20.42], [-7.06, -0.0, 22.27], [-5.3, 1.03, 23.93], [-7.02, 1.98, 24.81], [-8.82, 5.09, 7.41], [-7.06, 4.07, 7.99], [-8.82, 3.05, 9.77], [-7.06, 4.07, 11.56], [-8.82, 5.09, 12.08], [-7.05, 4.07, 13.71], [-8.82, 5.09, 14.23], [-8.82, 3.05, 16.02], [-8.82, 5.09, 17.82], [-7.05, 4.07, 18.34], [-8.82, 5.1, 20.01], [-7.06, 4.08, 20.43], [-8.8, 3.05, 22.31], [-7.07, 4.12, 23.95], [-8.76, 5.14, 24.67], [-3.53, 2.04, 7.41], [-1.77, 1.02, 7.99], [-3.53, -0.0, 9.77], [-1.77, 1.02, 11.56], [-3.53, 2.04, 12.08], [-1.76, 1.02, 13.71], [-3.53, 2.04, 14.23], [-3.53, 0.0, 16.02], [-3.53, 2.04, 17.82], [-1.76, 1.02, 18.34], [-3.53, 2.04, 20.0], [-1.76, 1.02, 20.44], [-3.51, -0.0, 22.29], [-1.71, 1.0, 23.96], [-3.6, 1.99, 24.78], [-5.29, 5.09, 7.41], [-3.53, 4.07, 7.99], [-5.3, 3.05, 9.77], [-3.53, 4.07, 11.56], [-5.3, 5.09, 12.08], [-3.53, 4.07, 13.71], [-5.29, 5.09, 14.23], [-5.29, 3.05, 16.02], [-5.29, 5.09, 17.82], [-3.53, 4.07, 18.34], [-5.29, 5.1, 20.0], [-3.53, 4.07, 20.44], [-5.3, 3.06, 22.28], [-3.57, 4.04, 24.03], [-5.34, 5.03, 24.78], [-7.06, 8.15, 7.41], [-5.3, 7.13, 7.99], [-7.06, 6.11, 9.77], [-5.29, 7.13, 11.56], [-7.06, 8.15, 12.08], [-5.29, 7.13, 13.71], [-7.05, 8.15, 14.23], [-7.05, 6.11, 16.02], [-7.05, 8.15, 17.82], [-5.29, 7.13, 18.34], [-7.05, 8.15, 20.01], [-5.29, 7.13, 20.44], [-7.06, 6.15, 22.31], [-5.37, 7.22, 24.0], [-7.11, 8.25, 24.67], [-8.82, -7.13, 7.41], [-10.59, 4.07, 7.99], [-0.0, -0.0, 9.77], [-10.59, 4.07, 11.56], [-8.82, -7.13, 12.08], [-10.58, 4.07, 13.71], [-8.82, -7.13, 14.23], [0.0, 0.0, 16.02], [-8.82, -7.13, 17.82], [-10.58, 4.07, 18.34], [-8.82, -7.13, 20.0], [-10.58, 4.08, 20.45], [-12.31, 3.03, 22.31], [-10.52, 4.08, 24.06], [-8.82, -7.21, 24.7], [-1.77, 5.09, 7.41], [-8.82, -5.09, 7.99], [-1.77, 3.05, 9.77], [-8.82, -5.09, 11.56], [-1.77, 5.09, 12.08], [-8.82, -5.09, 13.71], [-1.76, 5.09, 14.23], [-1.76, 3.05, 16.02], [-1.76, 5.09, 17.82], [-8.82, -5.09, 18.34], [-1.77, 5.09, 20.01], [-8.82, -5.1, 20.45], [-1.78, 3.02, 22.3], [-8.82, -5.14, 24.05], [-1.79, 4.96, 24.64], [-3.53, 8.15, 7.41], [-10.59, -2.04, 7.99], [-3.53, 6.11, 9.77], [-10.59, -2.04, 11.56], [-3.53, 8.15, 12.08], [-10.58, -2.04, 13.71], [-3.53, 8.15, 14.23], [-3.53, 6.11, 16.02], [-3.53, 8.15, 17.82], [-10.58, -2.04, 18.34], [-3.53, 8.15, 20.01], [-10.58, -2.04, 20.44], [-3.57, 6.11, 22.34], [-10.63, -2.16, 24.02], [-3.54, 8.15, 24.87], [-1.77, -1.02, 7.41], [-3.53, 10.18, 7.99], [-5.3, 9.16, 9.77], [-3.53, 10.18, 11.56], [-1.77, -1.02, 12.08], [-3.53, 10.18, 13.71], [-1.76, -1.02, 14.23], [-5.29, 9.16, 16.02], [-1.76, -1.02, 17.82], [-3.53, 10.18, 18.34], [-1.76, -1.02, 20.0], [-3.52, 10.18, 20.44], [-5.27, 9.2, 22.33], [-3.41, 10.17, 24.0], [-1.74, -0.98, 24.78], [-7.37, -2.17, 35.79], [-7.96, -0.13, 32.92], [-7.34, -2.26, 29.75], [-10.18, -0.92, 26.98], [-2.96, 2.41, 35.79], [-3.55, 4.45, 32.92], [-3.06, 2.55, 29.7], [-5.59, 3.06, 26.76], [-3.84, -1.15, 35.79], [-4.43, 0.88, 32.92], [-3.92, -0.94, 29.52], [-6.85, -0.2, 26.74], [-4.72, -4.72, 35.79], [-5.31, -2.68, 32.92], [-4.54, -4.53, 30.17], [-7.29, -3.87, 27.1], [-8.25, -5.74, 35.79], [-8.84, -3.7, 32.92], [-8.06, -5.82, 29.87], [-1.84, 4.77, 27.14], [-0.31, -0.14, 35.79], [-0.9, 1.9, 32.92], [-0.29, -0.1, 29.97], [-3.49, 0.37, 26.8], [-4.72, 8.52, 35.79], [-1.78, -1.66, 32.92], [-4.52, 8.73, 29.74], [-3.92, -3.72, 27.15], [-9.13, 3.94, 35.79], [-6.19, -6.24, 32.92], [-8.9, 3.94, 29.85], [-8.73, -7.24, 27.15], [-10.02, 0.37, 35.79], [-10.6, 2.41, 32.92], [-9.72, 0.38, 30.2], [-4.71, 10.16, 27.05], [-2.08, 5.97, 35.79], [-2.66, 8.01, 32.92], [-1.89, 5.93, 29.95], [-4.46, 6.39, 27.0], [-5.61, 4.96, 35.79], [-6.19, 6.99, 32.92], [-5.54, 5.31, 29.64], [-8.61, 5.39, 27.11], [-6.49, 1.39, 35.79], [-7.07, 3.43, 32.92], [-6.18, 1.5, 29.87], [-9.94, 2.23, 27.17]], "relaxed_positions_A": [[-7.06, -4.07, 7.41], [-5.3, -5.09, 7.99], [-7.06, -6.11, 9.77], [-5.29, -5.09, 11.56], [-7.06, -4.07, 12.08], [-5.29, -5.09, 13.71], [-7.05, -4.07, 14.23], [-7.05, -6.11, 16.02], [-7.05, -4.07, 17.82], [-5.29, -5.09, 18.34], [-7.06, -4.07, 19.97], [-5.3, -5.09, 20.48], [-7.05, -6.11, 22.29], [-5.31, -5.04, 24.06], [-7.1, -4.02, 24.66], [-8.82, -1.02, 7.41], [-7.06, -2.04, 7.99], [-8.82, -3.06, 9.77], [-7.06, -2.04, 11.56], [-8.82, -1.02, 12.08], [-7.05, -2.04, 13.71], [-8.82, -1.02, 14.23], [-8.82, -3.05, 16.02], [-8.82, -1.02, 17.82], [-7.05, -2.04, 18.34], [-8.82, -1.02, 19.97], [-7.06, -2.04, 20.47], [-8.83, -3.06, 22.28], [-7.08, -2.04, 23.99], [-8.81, -1.02, 24.75], [-10.58, 2.04, 7.41], [-8.82, 1.02, 7.99], [-10.59, -0.0, 9.77], [-8.82, 1.02, 11.56], [-10.59, 2.04, 12.08], [-8.82, 1.02, 13.71], [-10.58, 2.04, 14.23], [-10.58, 0.0, 16.02], [-10.58, 2.04, 17.82], [-8.82, 1.02, 18.34], [-10.58, 2.03, 19.98], [-8.82, 1.02, 20.48], [-10.57, -0.03, 22.31], [-8.76, 1.01, 24.05], [-10.5, 2.04, 24.69], [-5.29, -1.02, 7.41], [-3.53, -2.04, 7.99], [-5.3, -3.06, 9.77], [-3.53, -2.04, 11.56], [-5.3, -1.02, 12.08], [-3.53, -2.04, 13.71], [-5.29, -1.02, 14.23], [-5.29, -3.05, 16.02], [-5.29, -1.02, 17.82], [-3.53, -2.04, 18.34], [-5.29, -1.02, 19.97], [-3.53, -2.03, 20.48], [-5.29, -3.02, 22.29], [-3.51, -1.97, 24.06], [-5.3, -0.94, 24.78], [-7.06, 2.04, 7.41], [-5.3, 1.02, 7.99], [-7.06, -0.0, 9.77], [-5.29, 1.02, 11.56], [-7.06, 2.04, 12.08], [-5.29, 1.02, 13.71], [-7.05, 2.04, 14.23], [-7.05, 0.0, 16.02], [-7.05, 2.04, 17.82], [-5.29, 1.02, 18.34], [-7.06, 2.04, 19.97], [-5.29, 1.02, 20.46], [-7.06, -0.01, 22.27], [-5.29, 1.03, 23.96], [-7.0, 2.0, 24.77], [-8.82, 5.09, 7.41], [-7.06, 4.07, 7.99], [-8.82, 3.05, 9.77], [-7.06, 4.07, 11.56], [-8.82, 5.09, 12.08], [-7.05, 4.07, 13.71], [-8.82, 5.09, 14.23], [-8.82, 3.05, 16.02], [-8.82, 5.09, 17.82], [-7.05, 4.07, 18.34], [-8.82, 5.09, 19.97], [-7.06, 4.08, 20.47], [-8.8, 3.05, 22.29], [-7.06, 4.13, 23.98], [-8.76, 5.14, 24.67], [-3.53, 2.04, 7.41], [-1.77, 1.02, 7.99], [-3.53, -0.0, 9.77], [-1.77, 1.02, 11.56], [-3.53, 2.04, 12.08], [-1.76, 1.02, 13.71], [-3.53, 2.04, 14.23], [-3.53, 0.0, 16.02], [-3.53, 2.04, 17.82], [-1.76, 1.02, 18.34], [-3.53, 2.03, 19.97], [-1.76, 1.02, 20.47], [-3.51, -0.0, 22.29], [-1.73, 1.0, 24.01], [-3.63, 2.06, 24.76], [-5.29, 5.09, 7.41], [-3.53, 4.07, 7.99], [-5.3, 3.05, 9.77], [-3.53, 4.07, 11.56], [-5.3, 5.09, 12.08], [-3.53, 4.07, 13.71], [-5.29, 5.09, 14.23], [-5.29, 3.05, 16.02], [-5.29, 5.09, 17.82], [-3.53, 4.07, 18.34], [-5.29, 5.1, 19.97], [-3.53, 4.07, 20.47], [-5.31, 3.07, 22.26], [-3.57, 4.05, 24.0], [-5.28, 5.14, 24.74], [-7.06, 8.15, 7.41], [-5.3, 7.13, 7.99], [-7.06, 6.11, 9.77], [-5.29, 7.13, 11.56], [-7.06, 8.15, 12.08], [-5.29, 7.13, 13.71], [-7.05, 8.15, 14.23], [-7.05, 6.11, 16.02], [-7.05, 8.15, 17.82], [-5.29, 7.13, 18.34], [-7.06, 8.15, 19.97], [-5.29, 7.13, 20.47], [-7.06, 6.13, 22.27], [-5.35, 7.17, 23.94], [-7.08, 8.21, 24.7], [-8.82, -7.13, 7.41], [-10.59, 4.07, 7.99], [-0.0, -0.0, 9.77], [-10.59, 4.07, 11.56], [-8.82, -7.13, 12.08], [-10.58, 4.07, 13.71], [-8.82, -7.13, 14.23], [0.0, 0.0, 16.02], [-8.82, -7.13, 17.82], [-10.58, 4.07, 18.34], [-8.81, -7.13, 19.97], [-10.58, 4.07, 20.48], [-12.33, 3.03, 22.3], [-10.54, 4.08, 24.06], [-8.82, -7.18, 24.67], [-1.77, 5.09, 7.41], [-8.82, -5.09, 7.99], [-1.77, 3.05, 9.77], [-8.82, -5.09, 11.56], [-1.77, 5.09, 12.08], [-8.82, -5.09, 13.71], [-1.76, 5.09, 14.23], [-1.76, 3.05, 16.02], [-1.76, 5.09, 17.82], [-8.82, -5.09, 18.34], [-1.76, 5.09, 19.97], [-8.82, -5.1, 20.48], [-1.78, 3.03, 22.27], [-8.82, -5.13, 24.04], [-1.79, 4.98, 24.64], [-3.53, 8.15, 7.41], [-10.59, -2.04, 7.99], [-3.53, 6.11, 9.77], [-10.59, -2.04, 11.56], [-3.53, 8.15, 12.08], [-10.58, -2.04, 13.71], [-3.53, 8.15, 14.23], [-3.53, 6.11, 16.02], [-3.53, 8.15, 17.82], [-10.58, -2.04, 18.34], [-3.53, 8.15, 19.97], [-10.58, -2.04, 20.48], [-3.54, 6.11, 22.28], [-10.62, -2.12, 24.04], [-3.56, 8.08, 24.81], [-1.77, -1.02, 7.41], [-3.53, 10.18, 7.99], [-5.3, 9.16, 9.77], [-3.53, 10.18, 11.56], [-1.77, -1.02, 12.08], [-3.53, 10.18, 13.71], [-1.76, -1.02, 14.23], [-5.29, 9.16, 16.02], [-1.76, -1.02, 17.82], [-3.53, 10.18, 18.34], [-1.76, -1.02, 19.97], [-3.52, 10.18, 20.48], [-5.28, 9.19, 22.3], [-3.45, 10.14, 24.04], [-1.71, -1.06, 24.76], [-8.22, -2.0, 36.02], [-8.81, 0.04, 33.15], [-7.92, -1.98, 29.93], [-10.11, -0.9, 26.99], [-3.81, 2.58, 36.02], [-4.4, 4.62, 33.15], [-3.6, 2.52, 29.78], [-5.54, 3.09, 26.67], [-4.7, -0.98, 36.02], [-5.28, 1.06, 33.15], [-4.51, -1.03, 29.82], [-6.83, -0.1, 26.73], [-5.58, -4.55, 36.02], [-6.16, -2.51, 33.15], [-5.33, -4.69, 30.22], [-7.36, -4.09, 27.1], [-9.1, -5.56, 36.02], [-9.69, -3.53, 33.15], [-8.8, -5.39, 30.25], [-1.84, 4.68, 27.07], [-1.17, 0.04, 36.02], [-1.75, 2.08, 33.15], [-0.98, 0.12, 30.21], [-3.47, 0.31, 26.68], [-5.58, 8.69, 36.02], [-2.64, -1.49, 33.15], [-5.34, 8.76, 30.03], [-4.04, -3.67, 27.12], [-9.99, 4.11, 36.02], [-7.04, -6.07, 33.15], [-9.82, 4.1, 30.2], [-8.73, -7.23, 27.11], [-10.87, 0.55, 36.02], [-11.45, 2.58, 33.15], [-10.68, 0.41, 30.11], [-4.68, 10.36, 27.11], [-2.93, 6.15, 36.02], [-3.52, 8.18, 33.15], [-2.75, 6.16, 30.15], [-4.46, 6.54, 26.93], [-6.46, 5.13, 36.02], [-7.04, 7.17, 33.15], [-6.15, 5.26, 29.92], [-8.78, 5.37, 27.09], [-7.34, 1.56, 36.02], [-7.93, 3.6, 33.15], [-7.2, 1.76, 29.78], [-10.08, 2.29, 27.12]], "largest_force_eV_per_A": 0.077}, "notes_on_the_results": {"warnings": ["The Fermi level has reached r²SCAN's own conduction band, whose carriers hold it back, so the barriers are less sure. The edges are read just behind the relaxed atoms.", "The interface has rearranged, moving an atom of La in La by 2.6 Å. The work includes that, and another search could end elsewhere."]}, "run_times": ["structure search with the learned potential PET-MAD and D3 (243 atoms): 753 s on 16 vCPUs (AMD EPYC).", "r²SCAN+rVV10 potentials and edges of a bulk crystal in our DFT code (10 atoms): 7 s on 16 vCPUs (Intel Xeon).", "HSE06 band edges of a bulk crystal in our DFT code (10 atoms): 10 s on 16 vCPUs (AMD EPYC).", "r²SCAN+rVV10 relaxation of a slab in our DFT code, 3 runs (195 to 243 atoms): 209 to 3,715 s each on 16 vCPUs (AMD EPYC).", "r²SCAN+rVV10 single point of a slab in our DFT code, 2 runs (195 to 243 atoms): 174 to 801 s each on 60 vCPUs (AMD EPYC).", "r²SCAN+rVV10 relaxation of a slab in our DFT code (48 atoms): 710 s on 16 vCPUs (AMD EPYC).", "r²SCAN+rVV10 single point of a slab in our DFT code (48 atoms): 391 s on 16 vCPUs (Intel Xeon)."]}